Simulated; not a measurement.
{"title": "Ru dissolved in NbO-type WN", "series": ["Guests in NbO-type WN, between the sites", "Guests in NbO-type WN, on the N site", "Guests in NbO-type WN, on the W site", "Ru in conducting nitrides, between the sites", "Ru in conducting nitrides, on a metal's site", "Ru in conducting nitrides, on a non-metal's site"], "method": "Plane-wave PAW DFT in our DFT code, in a neutral periodic cell of the ideal crystal, of fixed size, at 0 K, with no zero-point energy or spin–orbit coupling. The learned potential PET-OMat-S 1.0 proposed starting structures, and gives none of the values. r²SCAN relaxed them with quicker settings: a 2×2×2 k-mesh, a smearing of 0.2 eV, coarser grids, larger cores for a host's late metals, and plane waves that fade out around 390 eV. r²SCAN's energies are single points at those structures, on a 6×6×6 mesh (interpolated from a coarser one) with that cutoff at 510 eV and a search for lower electronic and magnetic states, and are extrapolated from a smearing of 0.1 eV to none. PBEsol, RPBE and optB86b-vdW gave single points on the coarse mesh, with spin only where r²SCAN has moments and with those structures stretched to each one's own lattice, and take r²SCAN's correction for the mesh.", "definitions": "A solution energy is that of putting one guest atom in the crystal, and is positive where that costs energy. The guest comes from hexagonal close-packed Ru. A removed host atom goes to a reservoir at either of two limits. Each is where the host meets that pure element (body-centred cubic W; N₂ gas) or, if that comes first, where the other element's vacancies cost nothing. Each method has its own limits, which are named as in r²SCAN. These are outer bounds, which ignore antisites, the host's other compounds and any that the guest would form. A relaxation volume is by how much the defect would swell a free crystal, from the cell's pressure. The strain energy is roughly what that swelling would take off the solution energy, and hasn't been taken off. A route's highest saddle includes the making of any vacancy, and so is its activation energy in equilibrium, along its easiest direction. Routes and sites that aren't listed aren't compared, and may be lower.", "known_errors": "These solution energies haven't been checked against measurements. Interstitials' barriers in compounds haven't been checked against measurements. In tests, a final mesh 1.6 times as dense moved 9 solution energies by 0.03 eV on average (0.9% of their size, and 0.06 eV at most). Cells of twice the size moved 15 solution energies by 0.05 eV on average (1.4% of their size, and 0.19 eV at most). VASP in our DFT code's place moved 9 solution energies by 0.01 eV on average (0.3% of their size, and 0.03 eV at most).", "doubts": ["Some of these results are doubtful; see the notes after them."], "host": {"name": "NbO-type WN", "structure": "NbO type, which is rock salt with ordered vacancies on a quarter of both sites", "space_group": "Pm-3m (221)", "r²SCAN lattice constants, Å": [4.101, 4.101, 4.101], "r²SCAN bulk modulus, GPa": 371, "supercell": "96 sites, at least 11.6 Å from their images", "formation energy, eV per atom": {"r²SCAN": -0.48, "PBEsol": -0.55, "RPBE": -0.24, "optB86b-vdW": -0.54}, "r²SCAN mean Bader charges, e": {"W": 1.51, "N": -1.51}, "r²SCAN chemical potentials, in eV from the pure elements'": {"W-rich": {"W": 0.0, "N": -0.96}, "N-rich": {"W": -0.96, "N": 0.0}}}, "sites": {"on the W site": {"solution energy, eV": {"against pure W": {"r²SCAN": 1.39, "PBEsol": 1.45, "RPBE": 1.39, "optB86b-vdW": 1.44}, "W-rich": {"r²SCAN": 1.39, "PBEsol": 1.45, "RPBE": 1.39, "optB86b-vdW": 1.44}, "N-rich": {"r²SCAN": 0.43, "PBEsol": 0.36, "RPBE": 0.92, "optB86b-vdW": 0.36}}, "agreement": "r²SCAN, PBEsol, RPBE and optB86b-vdW put its value against pure W from 1.39 to 1.45 eV, a spread of 4% of r²SCAN's value.", "in r²SCAN": {"guest's nearest atoms' distances, Å": {"N": [2.05, 2.06, 2.06, 2.06]}, "guest's Bader charge, e": 0.65, "guest's Bader volume, Å³": 13.1, "guest's moment, μB": 0.0, "relaxation volume, Å³": -2.0, "those distances in the perfect crystal, Å": {"N": [2.05, 2.05, 2.05, 2.05]}, "guest's distance from the site, Å": 0.0, "largest move of a host atom, Å": 0.03, "strain energy of the fixed cell, eV": 0.0, "atoms around the guest (x y z from it, Å)": "N 2.05 0.00 0.00; N 0.00 0.00 -2.06; N 0.00 0.00 2.06; N -2.06 0.00 0.00; W -2.07 -2.03 0.00; W 2.06 -2.03 0.00; W -2.07 2.03 0.00; W 2.06 2.04 0.00; W 0.00 -2.04 -2.07; W 0.00 -2.04 2.07; W 0.00 2.04 -2.07; W 0.00 2.04 2.07"}}, "on the N site": {"solution energy, eV": {"against pure N": {"r²SCAN": 2.75, "PBEsol": 2.84, "RPBE": 2.39, "optB86b-vdW": 2.91}, "W-rich": {"r²SCAN": 1.79, "PBEsol": 1.75, "RPBE": 1.92, "optB86b-vdW": 1.82}, "N-rich": {"r²SCAN": 2.75, "PBEsol": 2.84, "RPBE": 2.39, "optB86b-vdW": 2.91}}, "agreement": "r²SCAN, PBEsol, RPBE and optB86b-vdW put its value against pure N from 2.39 to 2.91 eV, a spread of 19% of r²SCAN's value.", "in r²SCAN": {"guest's nearest atoms' distances, Å": {"N": [2.09, 2.09, 2.09, 2.09, 2.24]}, "guest's Bader charge, e": 0.41, "guest's Bader volume, Å³": 13.1, "guest's moment, μB": 0.0, "relaxation volume, Å³": 6.5, "those distances in the perfect crystal, Å": {"W": [2.05, 2.05, 2.05, 2.05]}, "guest's distance from the site, Å": 1.71, "largest move of a host atom, Å": 0.15, "strain energy of the fixed cell, eV": 0.04, "atoms around the guest (x y z from it, Å)": "N 2.07 0.00 -0.33; N 0.00 2.07 -0.33; N 0.00 -2.07 -0.33; N -2.07 0.00 -0.33; N 0.00 0.00 -2.24; W 2.15 0.00 1.77; W 0.00 2.16 1.77; W 0.00 -2.16 1.77; W -2.16 0.00 1.77; W 2.08 2.09 -0.32; W 2.08 -2.09 -0.32; W -2.09 2.09 -0.32; W -2.09 -2.09 -0.32; W 2.10 0.00 -2.46; W 0.00 2.10 -2.46; W 0.00 -2.10 -2.46; W -2.11 0.00 -2.46"}}, "added, as an interstitial": {"solution energy, eV": {"r²SCAN": 1.71, "PBEsol": 1.66, "RPBE": 1.94, "optB86b-vdW": 1.7}, "agreement": "r²SCAN, PBEsol, RPBE and optB86b-vdW put it from 1.66 to 1.94 eV, a spread of 16% of r²SCAN's value.", "in r²SCAN": {"form": "The guest lies off the sites, 1.95 Å from the nearest.", "guest's nearest atoms' distances, Å": {"N": [2.09, 2.1, 2.1, 2.1, 2.11, 2.12]}, "guest's Bader charge, e": 0.93, "guest's Bader volume, Å³": 10.6, "guest's moment, μB": 0.0, "relaxation volume, Å³": 8.6, "atoms around the guest (x y z from it, Å)": "N 0.12 2.09 -0.09; N 0.12 -0.05 2.09; N -2.09 -0.05 -0.08; N 0.11 -2.10 -0.08; N 0.11 -0.04 -2.11; N 2.12 -0.04 -0.07; W 0.10 2.00 2.01; W -1.97 2.04 -0.07; W -2.02 -0.04 2.01; W 0.10 -2.09 2.02; W -1.95 -0.04 -2.17; W -1.99 -2.13 -0.07; W 2.22 2.07 -0.07; W 2.26 -0.04 2.03; W 0.10 2.11 -2.19; W 2.17 -0.04 -2.18; W 2.22 -2.15 -0.07; W 0.10 -2.19 -2.19", "strain energy of the fixed cell, eV": 0.08}}}, "compared": {"W-rich": {"lowest of these sites": {"r²SCAN": "W site", "PBEsol": "W site", "RPBE": "W site", "optB86b-vdW": "W site"}, "each route's highest saddle over the guest on its lowest site, eV": {"as an interstitial": {"r²SCAN": 5.33, "PBEsol": 5.27, "RPBE": 5.34, "optB86b-vdW": 5.11}}}, "N-rich": {"lowest of these sites": {"r²SCAN": "W site", "PBEsol": "W site", "RPBE": "W site", "optB86b-vdW": "W site"}, "each route's highest saddle over the guest on its lowest site, eV": {"as an interstitial": {"r²SCAN": 6.29, "PBEsol": 6.36, "RPBE": 5.81, "optB86b-vdW": 6.19}}}}, "notes_on_the_results": {"doubts": ["The route as an interstitial has doubts, which its own record lists."]}, "run_times": ["r²SCAN relaxation of the perfect supercell, in our DFT code (96 atoms): 46 s on 16 vCPUs (AMD EPYC).", "r²SCAN single points at the full cutoff, on the fine mesh with a search for lower electronic states, and on the coarse mesh, in our DFT code, 6 runs (96 to 97 atoms): 481 to 1,751 s each on 16 vCPUs (AMD EPYC, Intel Xeon).", "single points in PBEsol, RPBE, optB86b-vdW, in our DFT code, 4 runs (96 to 97 atoms): 85 to 1,620 s each on 8 vCPUs (AMD EPYC, Intel Xeon).", "relaxations of a reference crystal or molecule in each functional, in our DFT code, 8 runs (1 to 6 atoms): 8 to 17 s each on 8 vCPUs (AMD EPYC).", "a search for single sites' forms with the learned potential PET-OMat-S 1.0, which only proposes structures, 2 runs (96 atoms): 79 to 138 s each on 4 vCPUs (AMD EPYC).", "r²SCAN relaxations of one site, in our DFT code, 2 runs (96 atoms): 121 to 393 s each on 8 vCPUs (AMD EPYC).", "a search for forms and paths with the learned potential PET-OMat-S 1.0, which only proposes structures (97 atoms): 2,130 s on 8 vCPUs (AMD EPYC).", "a stretch of the search for the lowest path, which is many r²SCAN relaxations and elastic bands, in our DFT code, 14 runs (97 atoms): 8 to 4,262 s each on 16 vCPUs (AMD EPYC, Intel Xeon, Intel Xeon 6975P-C).", "a search for forms and paths with the learned potential PET-MAD-S 1.6, which only proposes structures (97 atoms): 9,682 s on 8 vCPUs (AMD EPYC).", "single points in HSE06, in our DFT code (97 atoms): 2,573 s on 32 vCPUs (AMD EPYC)."]}